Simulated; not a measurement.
{"material": "Cmcm CaSO₄(001) on P6₃/mmc LiO(0001)", "family": "junctions of semiconductors and insulators", "design": {"substrate": "LiO", "film": "CaSO4", "fit": 1}, "method": "One abrupt interface between two stoichiometric slabs in vacuum, at 0 K, with the film strained to the substrate. Indices are on the axes of each space group's standard setting. Each crystal was relaxed beforehand in r²SCAN+rVV10 in VASP. The learned potential PET-MAD ranked its faces and endings, and with D3 chose the arrangement, and but for magnetic metals and some other magnets set the film's thinning and inner displacements and each slab's far face, which DFT holds as they are. r²SCAN+rVV10 in our DFT code (PAW, 480 eV, dipole correction) relaxed up to 6 Å on each side of the interface, and the same atoms of each slab alone, for up to three pairs of endings. The values are those of the pair with the highest work of separation less the cost of its two cuts, which is the potential's less what the bare slabs gain in DFT. Band edges are those of the unstrained bulk crystals in HSE06, plus any spin–orbit shift from r²SCAN in VASP, lined up by the atoms' potentials in each slab's middle, and followed to the interface along any field there.", "check_against_measurements": {"summary": "The valence offsets were compared with published measurements on 103 pairs, whatever face was measured, and the conduction offsets on 40, many of them derived from measured gaps. They were 0.91 and 0.93 eV off (root mean square). Half of the valence offsets were within 0.38 eV, but 19 missed by over 1 eV, and the worst by 3.9 eV. Sorted afterwards, those with a face that is said to be made neutral by a partly filled plane, or with a warning of a field, did no better than predicting no change, and those with a gap of over 6 eV were about 1.2 eV off. The work and the dipole are unchecked. About a fifth of the library was added after this comparison: most of its magnets, ordered alloys and semimetals, every crystal of over 24 atoms, and those with Pr, Nd or a noble gas.", "properties": {"valence offset": {"bar": "missed, with a mean error in a change of 0.92 eV, against a bar of 0.35 and 1.76 for predicting no change", "least_change_taken_as_resolved": "0.95 eV"}, "conduction offset": {"bar": "missed, with a mean error in a change of 0.70 eV, against a bar of 0.35 and 1.42 for predicting no change", "least_change_taken_as_resolved": "0.95 eV"}}}, "warnings": ["Nothing tests how far the two crystals would react in time, or whether this interface could be grown. Other faces, endings or oxygen contents can give very different values."], "caution": "Some of these results are doubtful; see the notes after them.", "substrate": {"formula": "LiO", "space_group": "P6_3/mmc", "lattice_lengths_A": [3.1, 3.1, 7.562], "face": "(0001)", "cells_in_the_ending": 2, "outer_planes_before_relaxing": "Li, O₂ at 1.1 Å, Li₂ at 1.9 Å, O₂ at 2.7 Å", "on_the_relaxed_bare_face": "each element's outermost atom lies at a depth of 0.0 Å for Li and 0.6 Å for O", "hse06_gap_eV": 4.36, "r2scan_rvv10_gap_without_spin_orbit_coupling_eV": 2.72, "spin_orbit_coupling_included": false, "bare_ionisation_energy_eV": 4.11, "bare_electron_affinity_eV": -0.25}, "film": {"formula": "CaSO4", "space_group": "Cmcm", "lattice_lengths_A": [6.945, 6.18, 6.971], "face": "(001)", "cells_in_the_ending": 1, "outer_planes_before_relaxing": "O, CaSO₂ at 1.2 Å, O at 2.4 Å", "on_the_relaxed_bare_face": "each element's outermost atom lies at a depth of 0.0 Å for O, 1.1 Å for S and 1.2 Å for Ca", "note": "The lattice lengths are the unstrained crystal's, and the bare levels the strained film's.", "hse06_gap_eV": 8.22, "r2scan_rvv10_gap_without_spin_orbit_coupling_eV": 6.95, "spin_orbit_coupling_included": false, "bare_ionisation_energy_eV": 8.56, "bare_electron_affinity_eV": 0.34}, "fit": "3 cells of CaSO₄(001) on 8 of LiO(0001), with [010] along [2-1-10], in 66.6 Å² and 268 atoms; the film is strained by +3.1% and +0.3% in the plane and −0.4% along its normal", "values": {"valence_offset_eV": -3.18, "conduction_offset_eV": 0.68, "work_of_separation_J_per_m2": 0.5, "shortest_distance_across_A": 1.97, "interface_dipole_eV": 1.26, "alignment": "straddling (type I), with the lower conduction edge in LiO and the higher valence edge in LiO"}, "standard_errors": {}, "definitions": {"valence_offset_eV": "The film's valence edge less the substrate's.", "conduction_offset_eV": "The film's conduction edge less the substrate's.", "work_of_separation_J_per_m2": "The energy to part the interface into two relaxed slabs, with the film still strained.", "shortest_distance_across_A": "The shortest distance between an atom of the substrate and one of the film.", "interface_dipole_eV": "How far joining raises the film's levels against the substrate's, from where a common vacuum level puts them."}, "search": ["the learned potential PET-MAD, with D3's dispersion, relaxed 32 placings, and has a work of separation of 0.64 J/m² for this one", "LiO(0001) is made neutral by a partly filled outer plane, and ends, before relaxing and in 2 cells of its face, in Li, O₂ at 1.1 Å, Li₂ at 1.9 Å, O₂ at 2.7 Å", "CaSO₄ ends, before relaxing and in one cell of its face, in O, CaSO₂ at 1.2 Å, O at 2.4 Å"], "other_endings": [], "bonding": "shortest distance across 1.97 Å (O–Li, the film's atom first); contacts within 1.17 times their covalent radii and 0.7 Å of both atoms' shortest: O–Li 4.5 per nm² at 1.97–2.26 Å, Ca–O 1.5 per nm² at 2.20 Å", "structure": {"cell_A": [[3.1, -5.37, 0.0], [10.852, 2.685, 0.0], [0.0, 0.0, 53.76]], "symbols": "Li O O Li Li O O Li Li O O Li Li O O Li Li O O Li Li O O Li Li O O Li Li O O Li Li O O Li Li O O Li Li O O Li Li O O Li Li O O Li Li O O Li Li O O Li Li O O Li Li O O Li Li O O Li Li O O Li Li O O Li Li O O Li Li O O Li Li O O Li Li O O Li Li O O Li Li O O Li Li O O Li Li O O Li Li O O Li Li O O Li Li O O Li Li O O Li Li O O Li Li O O Li Li O O Li Li O O Li Li O O Li Li O O Li Li O O Li Li O O Li O Ca S O O O O Ca S O O O O Ca S O O O O Ca S O O O O Ca S O O O O Ca S O O O O Ca S O O O O Ca S O O O O Ca S O O O O Ca S O O O O Ca S O O O O Ca S O O O O Ca S O O O O Ca S O O O O Ca S O O O O Ca S O O O O Ca S O O O O Ca S O O O", "substrate_atoms": 160, "positions_from_the_learned_potential_A": [[7.72, -2.71, 7.31], [4.72, -0.86, 8.04], [3.06, -3.61, 7.89], [6.12, -1.84, 8.79], [4.74, -4.42, 8.57], [4.67, -0.89, 9.57], [3.07, -3.59, 9.41], [7.76, -2.68, 10.58], [4.64, -2.69, 10.6], [6.2, -1.79, 11.71], [4.65, -4.48, 11.71], [4.65, -0.9, 12.48], [3.1, -3.58, 12.48], [6.2, -1.79, 13.24], [4.65, -4.48, 13.24], [7.75, -2.69, 14.37], [4.65, -2.69, 14.37], [4.65, -0.9, 15.49], [3.1, -3.58, 15.49], [6.2, -1.79, 16.26], [4.65, -4.48, 16.26], [4.65, -0.9, 17.03], [3.1, -3.58, 17.03], [7.75, -2.69, 18.15], [4.65, -2.69, 18.15], [6.2, -1.79, 19.27], [4.65, -4.48, 19.27], [4.65, -0.9, 20.04], [3.1, -3.58, 20.04], [6.2, -1.8, 20.79], [4.65, -4.47, 20.79], [7.76, -2.69, 21.95], [4.65, -2.67, 21.96], [4.59, -0.9, 22.94], [3.11, -3.58, 22.96], [6.33, -1.76, 24.08], [4.56, -4.53, 23.81], [4.59, -0.94, 24.44], [3.14, -3.53, 24.48], [4.56, -2.65, 25.28], [6.17, -0.02, 7.31], [6.27, -3.54, 8.04], [1.51, -0.92, 7.89], [4.57, 0.85, 8.79], [3.19, -1.73, 8.57], [6.22, -3.57, 9.57], [1.52, -0.91, 9.41], [6.21, 0.0, 10.58], [3.09, -0.01, 10.6], [4.65, 0.9, 11.71], [3.1, -1.79, 11.71], [6.2, -3.58, 12.48], [1.55, -0.9, 12.48], [4.65, 0.9, 13.24], [3.1, -1.79, 13.24], [6.2, 0.0, 14.37], [3.1, 0.0, 14.37], [6.2, -3.58, 15.49], [1.55, -0.9, 15.49], [4.65, 0.9, 16.26], [3.1, -1.79, 16.26], [6.2, -3.58, 17.03], [1.55, -0.9, 17.03], [6.2, 0.0, 18.15], [3.1, 0.0, 18.15], [4.65, 0.9, 19.27], [3.1, -1.79, 19.27], [6.2, -3.58, 20.04], [1.55, -0.9, 20.04], [4.64, 0.9, 20.79], [3.1, -1.79, 20.78], [6.15, -0.02, 21.96], [3.1, -0.0, 21.94], [6.17, -3.59, 23.28], [1.57, -0.89, 22.87], [4.71, 0.94, 23.99], [3.04, -1.84, 23.66], [6.11, -3.67, 24.81], [1.62, -0.9, 24.37], [3.02, -0.18, 25.32], [12.37, -0.02, 7.31], [9.37, 1.83, 8.04], [7.71, -0.92, 7.89], [10.77, 0.85, 8.79], [9.4, -1.73, 8.57], [9.32, 1.8, 9.57], [7.73, -0.91, 9.41], [1.56, -2.68, 10.58], [9.29, -0.01, 10.6], [10.85, 0.9, 11.71], [9.3, -1.79, 11.71], [9.3, 1.79, 12.48], [7.75, -0.9, 12.48], [10.85, 0.9, 13.24], [9.3, -1.79, 13.24], [1.55, -2.69, 14.37], [9.3, 0.0, 14.37], [9.3, 1.79, 15.49], [7.75, -0.9, 15.49], [10.85, 0.9, 16.26], [9.3, -1.79, 16.26], [9.3, 1.79, 17.03], [7.75, -0.9, 17.03], [1.55, -2.69, 18.15], [9.3, 0.0, 18.15], [10.85, 0.9, 19.27], [9.3, -1.79, 19.27], [9.3, 1.79, 20.04], [7.75, -0.9, 20.04], [10.85, 0.89, 20.79], [9.3, -1.79, 20.78], [12.36, -0.02, 21.93], [9.3, 0.01, 21.96], [9.26, 1.77, 23.08], [7.77, -0.89, 23.02], [10.91, 0.97, 23.94], [9.24, -1.82, 23.74], [9.22, 1.76, 24.6], [7.86, -0.85, 24.55], [9.37, -0.02, 25.36], [10.82, 2.66, 7.31], [10.92, -0.86, 8.04], [9.26, -3.61, 7.89], [12.32, -1.84, 8.79], [7.85, 0.95, 8.57], [10.87, -0.89, 9.57], [9.28, -3.59, 9.41], [3.11, -5.37, 10.58], [10.84, -2.69, 10.6], [12.4, -1.79, 11.71], [7.75, 0.9, 11.71], [10.85, -0.9, 12.48], [9.3, -3.58, 12.48], [12.4, -1.79, 13.24], [7.75, 0.9, 13.24], [0.0, 0.0, 14.37], [10.85, -2.69, 14.37], [10.85, -0.9, 15.49], [9.3, -3.58, 15.49], [12.4, -1.79, 16.26], [7.75, 0.9, 16.26], [10.85, -0.9, 17.03], [9.3, -3.58, 17.03], [0.0, 0.0, 18.15], [10.85, -2.69, 18.15], [12.4, -1.79, 19.27], [7.75, 0.9, 19.27], [10.85, -0.9, 20.04], [9.3, -3.58, 20.04], [12.4, -1.79, 20.79], [7.75, 0.89, 20.78], [10.84, 2.68, 21.93], [10.86, -2.69, 21.95], [10.84, -0.9, 23.06], [9.32, -3.58, 22.88], [12.48, -1.76, 23.96], [7.68, 0.84, 23.77], [10.83, -0.91, 24.58], [9.36, -3.54, 24.38], [10.75, -2.67, 25.26], [7.7, 0.83, 46.45], [9.77, -2.75, 45.24], [8.17, 0.01, 45.33], [7.59, -1.36, 45.35], [9.65, -0.17, 45.35], [7.76, 0.72, 44.08], [9.59, -2.43, 42.98], [7.58, 1.04, 41.8], [9.14, -1.66, 41.79], [9.74, -0.31, 41.79], [7.67, -1.51, 41.78], [9.6, -2.44, 40.62], [7.76, 0.73, 39.49], [9.79, -2.76, 38.32], [8.22, -0.05, 38.32], [7.63, -1.41, 38.32], [9.69, -0.22, 38.32], [7.76, 0.73, 37.15], [9.59, -2.44, 36.02], [7.57, 1.05, 34.85], [9.14, -1.66, 34.85], [9.72, -0.3, 34.84], [7.67, -1.49, 34.85], [9.6, -2.44, 33.68], [7.76, 0.73, 32.55], [9.8, -2.73, 31.43], [8.22, -0.05, 31.38], [7.61, -1.39, 31.35], [9.69, -0.19, 31.37], [7.78, 0.73, 30.19], [9.78, -2.22, 29.11], [7.59, 1.0, 28.01], [9.18, -1.73, 27.85], [9.66, -0.35, 27.51], [7.71, -1.64, 27.95], [9.61, -2.66, 26.8], [12.36, -0.07, 46.45], [11.32, 1.73, 45.24], [12.83, -0.88, 45.33], [12.24, -2.25, 45.35], [3.45, -3.75, 45.35], [12.41, -0.17, 44.08], [11.14, 2.05, 42.98], [12.23, 0.15, 41.8], [13.79, -2.55, 41.79], [3.54, -3.89, 41.79], [12.32, -2.4, 41.78], [11.15, 2.04, 40.62], [12.41, -0.16, 39.49], [11.34, 1.72, 38.32], [12.87, -0.95, 38.32], [12.28, -2.3, 38.32], [3.49, -3.8, 38.32], [12.41, -0.16, 37.15], [11.14, 2.03, 36.02], [12.22, 0.15, 34.85], [13.79, -2.55, 34.85], [3.52, -3.88, 34.84], [12.32, -2.39, 34.85], [11.15, 2.04, 33.68], [12.41, -0.16, 32.55], [11.32, 1.74, 31.4], [12.86, -0.94, 31.37], [12.26, -2.29, 31.36], [3.48, -3.77, 31.36], [12.42, -0.17, 30.16], [11.15, 2.06, 29.05], [12.29, 0.08, 27.89], [13.87, -2.67, 27.76], [3.61, -3.98, 27.67], [12.38, -2.48, 27.68], [11.26, 1.83, 26.7], [6.15, -3.65, 46.45], [5.12, -1.85, 45.24], [6.62, -4.46, 45.33], [2.94, -0.46, 45.35], [5.0, 0.73, 45.35], [6.21, -3.75, 44.08], [4.94, -1.53, 42.98], [6.03, -3.43, 41.8], [4.49, -0.76, 41.79], [5.09, 0.59, 41.79], [3.02, -0.61, 41.78], [4.95, -1.54, 40.62], [6.21, -3.74, 39.49], [5.14, -1.86, 38.32], [3.57, 0.84, 38.32], [2.98, -0.51, 38.32], [5.04, 0.67, 38.32], [6.21, -3.74, 37.15], [4.94, -1.55, 36.02], [6.02, -3.43, 34.85], [4.48, -0.76, 34.85], [5.07, 0.6, 34.84], [3.02, -0.6, 34.85], [4.95, -1.54, 33.68], [6.21, -3.74, 32.55], [5.1, -1.86, 31.44], [3.56, 0.84, 31.38], [2.95, -0.5, 31.38], [5.03, 0.7, 31.35], [6.21, -3.76, 30.18], [4.68, -1.58, 29.12], [6.12, -3.5, 27.98], [4.57, -0.86, 27.84], [5.2, 0.48, 27.91], [3.13, -0.62, 27.47], [5.2, -1.71, 26.82]], "relaxed_positions_A": [[7.72, -2.71, 7.31], [4.72, -0.86, 8.04], [3.06, -3.61, 7.89], [6.12, -1.84, 8.79], [4.74, -4.42, 8.57], [4.67, -0.89, 9.57], [3.07, -3.59, 9.41], [7.76, -2.68, 10.58], [4.64, -2.69, 10.6], [6.2, -1.79, 11.71], [4.65, -4.48, 11.71], [4.65, -0.9, 12.48], [3.1, -3.58, 12.48], [6.2, -1.79, 13.24], [4.65, -4.48, 13.24], [7.75, -2.69, 14.37], [4.65, -2.69, 14.37], [4.65, -0.9, 15.49], [3.1, -3.58, 15.49], [6.2, -1.79, 16.26], [4.65, -4.48, 16.26], [4.65, -0.9, 17.03], [3.1, -3.58, 17.03], [7.75, -2.69, 18.15], [4.65, -2.69, 18.15], [6.2, -1.79, 19.27], [4.65, -4.48, 19.27], [4.65, -0.9, 20.04], [3.1, -3.58, 20.04], [6.2, -1.8, 20.81], [4.66, -4.47, 20.8], [7.88, -2.63, 21.88], [4.55, -2.62, 21.87], [4.63, -0.92, 22.98], [3.17, -3.59, 23.03], [6.31, -1.56, 24.08], [4.54, -4.59, 23.9], [4.59, -0.91, 24.49], [3.18, -3.53, 24.56], [4.71, -2.69, 25.28], [6.17, -0.02, 7.31], [6.27, -3.54, 8.04], [1.51, -0.92, 7.89], [4.57, 0.85, 8.79], [3.19, -1.73, 8.57], [6.22, -3.57, 9.57], [1.52, -0.91, 9.41], [6.21, 0.0, 10.58], [3.09, -0.01, 10.6], [4.65, 0.9, 11.71], [3.1, -1.79, 11.71], [6.2, -3.58, 12.48], [1.55, -0.9, 12.48], [4.65, 0.9, 13.24], [3.1, -1.79, 13.24], [6.2, 0.0, 14.37], [3.1, 0.0, 14.37], [6.2, -3.58, 15.49], [1.55, -0.9, 15.49], [4.65, 0.9, 16.26], [3.1, -1.79, 16.26], [6.2, -3.58, 17.03], [1.55, -0.9, 17.03], [6.2, 0.0, 18.15], [3.1, 0.0, 18.15], [4.65, 0.9, 19.27], [3.1, -1.79, 19.27], [6.2, -3.58, 20.04], [1.55, -0.9, 20.04], [4.64, 0.9, 20.8], [3.1, -1.8, 20.78], [6.14, 0.02, 21.97], [3.14, -0.12, 21.88], [6.11, -3.51, 24.22], [1.62, -0.88, 22.93], [4.71, 0.99, 24.28], [3.06, -1.85, 23.73], [6.22, -3.87, 25.68], [1.62, -0.93, 24.44], [3.0, -0.36, 25.52], [12.37, -0.02, 7.31], [9.37, 1.83, 8.04], [7.71, -0.92, 7.89], [10.77, 0.85, 8.79], [9.4, -1.73, 8.57], [9.32, 1.8, 9.57], [7.73, -0.91, 9.41], [1.56, -2.68, 10.58], [9.29, -0.01, 10.6], [10.85, 0.9, 11.71], [9.3, -1.79, 11.71], [9.3, 1.79, 12.48], [7.75, -0.9, 12.48], [10.85, 0.9, 13.24], [9.3, -1.79, 13.24], [1.55, -2.69, 14.37], [9.3, 0.0, 14.37], [9.3, 1.79, 15.49], [7.75, -0.9, 15.49], [10.85, 0.9, 16.26], [9.3, -1.79, 16.26], [9.3, 1.79, 17.03], [7.75, -0.9, 17.03], [1.55, -2.69, 18.15], [9.3, 0.0, 18.15], [10.85, 0.9, 19.27], [9.3, -1.79, 19.27], [9.3, 1.79, 20.04], [7.75, -0.9, 20.04], [10.85, 0.9, 20.8], [9.31, -1.78, 20.79], [12.37, -0.02, 21.94], [9.31, 0.03, 21.96], [9.27, 1.78, 23.12], [7.77, -0.89, 23.07], [10.92, 0.97, 23.94], [9.25, -1.81, 23.79], [9.26, 1.79, 24.65], [7.89, -0.82, 24.59], [9.41, 0.02, 25.4], [10.82, 2.66, 7.31], [10.92, -0.86, 8.04], [9.26, -3.61, 7.89], [12.32, -1.84, 8.79], [7.85, 0.95, 8.57], [10.87, -0.89, 9.57], [9.28, -3.59, 9.41], [3.11, -5.37, 10.58], [10.84, -2.69, 10.6], [12.4, -1.79, 11.71], [7.75, 0.9, 11.71], [10.85, -0.9, 12.48], [9.3, -3.58, 12.48], [12.4, -1.79, 13.24], [7.75, 0.9, 13.24], [0.0, 0.0, 14.37], [10.85, -2.69, 14.37], [10.85, -0.9, 15.49], [9.3, -3.58, 15.49], [12.4, -1.79, 16.26], [7.75, 0.9, 16.26], [10.85, -0.9, 17.03], [9.3, -3.58, 17.03], [0.0, 0.0, 18.15], [10.85, -2.69, 18.15], [12.4, -1.79, 19.27], [7.75, 0.9, 19.27], [10.85, -0.9, 20.04], [9.3, -3.58, 20.04], [12.41, -1.79, 20.8], [7.75, 0.89, 20.8], [10.85, 2.68, 21.94], [10.87, -2.69, 21.96], [10.86, -0.89, 23.13], [9.28, -3.58, 22.95], [12.52, -1.74, 24.0], [7.7, 0.87, 23.79], [10.86, -0.89, 24.65], [9.39, -3.52, 24.45], [10.8, -2.64, 25.33], [7.68, 0.82, 46.51], [9.74, -2.76, 45.29], [8.15, -0.0, 45.39], [7.56, -1.37, 45.41], [9.63, -0.18, 45.41], [7.74, 0.71, 44.14], [9.56, -2.44, 43.04], [7.56, 1.03, 41.86], [9.11, -1.67, 41.85], [9.72, -0.32, 41.84], [7.64, -1.52, 41.84], [9.57, -2.45, 40.68], [7.74, 0.72, 39.54], [9.76, -2.77, 38.38], [8.19, -0.06, 38.38], [7.6, -1.42, 38.38], [9.66, -0.23, 38.37], [7.74, 0.72, 37.2], [9.56, -2.45, 36.07], [7.54, 1.04, 34.9], [9.11, -1.67, 34.9], [9.7, -0.31, 34.9], [7.64, -1.5, 34.91], [9.57, -2.45, 33.74], [7.74, 0.72, 32.6], [9.75, -2.76, 31.45], [8.2, -0.06, 31.44], [7.59, -1.41, 31.44], [9.67, -0.21, 31.45], [7.75, 0.71, 30.25], [9.7, -2.28, 29.18], [7.49, 0.91, 28.03], [9.14, -1.76, 27.91], [9.68, -0.39, 27.6], [7.68, -1.62, 28.0], [9.55, -2.71, 26.86], [12.33, -0.08, 46.51], [11.29, 1.72, 45.29], [12.8, -0.9, 45.39], [12.21, -2.27, 45.41], [3.43, -3.76, 45.41], [12.39, -0.18, 44.14], [11.11, 2.04, 43.04], [12.21, 0.13, 41.86], [13.77, -2.56, 41.85], [3.52, -3.9, 41.84], [12.29, -2.41, 41.84], [11.12, 2.02, 40.68], [12.39, -0.17, 39.54], [11.31, 1.71, 38.38], [12.84, -0.96, 38.38], [12.25, -2.32, 38.38], [3.46, -3.81, 38.37], [12.39, -0.18, 37.2], [11.11, 2.02, 36.07], [12.19, 0.14, 34.9], [13.76, -2.56, 34.9], [3.49, -3.89, 34.9], [12.29, -2.4, 34.91], [11.12, 2.02, 33.74], [12.39, -0.17, 32.6], [11.3, 1.73, 31.42], [12.82, -0.96, 31.42], [12.21, -2.31, 31.44], [3.44, -3.81, 31.43], [12.38, -0.19, 30.23], [11.01, 1.98, 29.14], [12.23, 0.03, 27.92], [13.77, -2.71, 27.85], [3.46, -4.01, 27.84], [12.28, -2.58, 27.74], [11.22, 1.82, 26.79], [6.13, -3.66, 46.51], [5.09, -1.86, 45.29], [6.6, -4.48, 45.39], [2.91, -0.48, 45.41], [4.98, 0.71, 45.41], [6.19, -3.76, 44.14], [4.91, -1.54, 43.04], [6.0, -3.45, 41.86], [4.46, -0.77, 41.85], [5.07, 0.58, 41.84], [2.99, -0.62, 41.84], [4.92, -1.56, 40.68], [6.19, -3.75, 39.54], [5.11, -1.87, 38.38], [3.54, 0.83, 38.38], [2.95, -0.52, 38.38], [5.01, 0.66, 38.37], [6.19, -3.76, 37.2], [4.91, -1.56, 36.07], [5.99, -3.44, 34.9], [4.46, -0.77, 34.9], [5.04, 0.58, 34.9], [2.99, -0.61, 34.91], [4.92, -1.56, 33.74], [6.19, -3.75, 32.6], [5.08, -1.9, 31.46], [3.53, 0.83, 31.42], [2.93, -0.52, 31.45], [5.01, 0.68, 31.44], [6.19, -3.78, 30.24], [4.74, -1.67, 29.24], [6.07, -3.52, 27.85], [4.48, -0.88, 28.02], [5.09, 0.47, 28.14], [3.01, -0.7, 27.79], [5.06, -1.61, 26.9]], "largest_force_eV_per_A": 0.139}, "notes_on_the_results": {"warnings": ["LiO's bare levels, and so the dipole, are those of its partly filled plane, and may be far from a real surface's. So may the line-up, where the crystals hardly bond."]}, "run_times": ["structure search with the learned potential PET-MAD and D3 (268 atoms): 797 s on 16 vCPUs (AMD EPYC).", "r²SCAN+rVV10 potentials and edges of a bulk crystal in our DFT code, 2 runs (8 to 12 atoms): 4 to 5 s each on 16 vCPUs (AMD EPYC).", "HSE06 band edges of a bulk crystal in our DFT code, 2 runs (8 to 12 atoms): 3 to 8 s each on 16 vCPUs (AMD EPYC).", "r²SCAN+rVV10 relaxation of a slab in our DFT code, 3 runs (108 to 268 atoms): 82 to 3,647 s each on 16 vCPUs (AMD EPYC, Intel Xeon).", "r²SCAN+rVV10 single point of a slab in our DFT code, 3 runs (108 to 268 atoms): 86 to 327 s each on 16 vCPUs (Intel Xeon)."]}